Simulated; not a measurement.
{"material": "P2/c ZnWO₄(010) on Pna2₁ BeSiN₂(010)", "family": "junctions of semiconductors and insulators", "design": {"substrate": "BeSiN2", "film": "ZnWO4", "fit": 1}, "method": "One abrupt interface between two stoichiometric slabs in vacuum, at 0 K, with the film strained to the substrate. Indices are on the axes of each space group's standard setting. Each crystal was relaxed beforehand in r²SCAN+rVV10 in VASP. The learned potential PET-MAD ranked its faces and endings, and with D3 chose the arrangement, and but for magnetic metals and some other magnets set the film's thinning and inner displacements and each slab's far face, which DFT holds as they are. r²SCAN+rVV10 in our DFT code (PAW, 480 eV, dipole correction) relaxed up to 6 Å on each side of the interface, and the same atoms of each slab alone, for up to three pairs of endings. The values are those of the pair with the highest work of separation less the cost of its two cuts, which is the potential's less what the bare slabs gain in DFT. Band edges are those of the unstrained bulk crystals in HSE06, plus any spin–orbit shift from r²SCAN in VASP, lined up by the atoms' potentials in each slab's middle, and followed to the interface along any field there.", "check_against_measurements": {"summary": "The valence offsets were compared with published measurements on 103 pairs, whatever face was measured, and the conduction offsets on 40, many of them derived from measured gaps. They were 0.91 and 0.93 eV off (root mean square). Half of the valence offsets were within 0.38 eV, but 19 missed by over 1 eV, and the worst by 3.9 eV. Sorted afterwards, those with a face that is said to be made neutral by a partly filled plane, or with a warning of a field, did no better than predicting no change, and those with a gap of over 6 eV were about 1.2 eV off. The work and the dipole are unchecked. About a fifth of the library was added after this comparison: most of its magnets, ordered alloys and semimetals, every crystal of over 24 atoms, and those with Pr, Nd or a noble gas.", "properties": {"valence offset": {"bar": "missed, with a mean error in a change of 0.92 eV, against a bar of 0.35 and 1.76 for predicting no change", "least_change_taken_as_resolved": "0.95 eV"}, "conduction offset": {"bar": "missed, with a mean error in a change of 0.70 eV, against a bar of 0.35 and 1.42 for predicting no change", "least_change_taken_as_resolved": "0.95 eV"}}}, "warnings": ["Nothing tests how far the two crystals would react in time, or whether this interface could be grown. Other faces, endings or oxygen contents can give very different values."], "substrate": {"formula": "BeSiN2", "space_group": "Pna2_1", "lattice_lengths_A": [4.969, 5.739, 4.672], "face": "(010)", "cells_in_the_ending": 1, "outer_planes_before_relaxing": "BeSiN₂, BeSiN₂ at 1.5 Å, BeSiN₂ at 2.9 Å", "on_the_relaxed_bare_face": "each element's outermost atom lies at a depth of 0.0 Å for N, 0.2 Å for Be and 0.2 Å for Si", "hse06_gap_eV": 6.5, "r2scan_rvv10_gap_without_spin_orbit_coupling_eV": 5.76, "spin_orbit_coupling_included": false, "bare_ionisation_energy_eV": 7.65, "bare_electron_affinity_eV": 1.14}, "film": {"formula": "ZnWO4", "space_group": "P2/c", "lattice_lengths_A": [4.661, 5.689, 4.908], "face": "(010)", "cells_in_the_ending": 1, "outer_planes_before_relaxing": "O₂, Zn at 0.3 Å, W at 1.1 Å, O₂ at 1.6 Å", "on_the_relaxed_bare_face": "each element's outermost atom lies at a depth of 0.0 Å for O, 0.5 Å for Zn and 1.0 Å for W", "note": "The lattice lengths are the unstrained crystal's, and the bare levels the strained film's.", "hse06_gap_eV": 4.35, "r2scan_rvv10_gap_without_spin_orbit_coupling_eV": 3.26, "spin_orbit_coupling_included": true, "bare_ionisation_energy_eV": 8.17, "bare_electron_affinity_eV": 3.82}, "fit": "1 cell of ZnWO₄(010) on 1 of BeSiN₂(010), with [100] along [001], in 23.2 Å² and 96 atoms; the film is strained by +1.4% and +0.1% in the plane and −0.7% along its normal", "values": {"valence_offset_eV": -0.7, "conduction_offset_eV": -2.85, "work_of_separation_J_per_m2": 2.18, "shortest_distance_across_A": 1.67, "interface_dipole_eV": -0.17, "alignment": "staggered (type II), with the lower conduction edge in ZnWO₄ and the higher valence edge in BeSiN₂"}, "standard_errors": {}, "definitions": {"valence_offset_eV": "The film's valence edge less the substrate's.", "conduction_offset_eV": "The film's conduction edge less the substrate's.", "work_of_separation_J_per_m2": "The energy to part the interface into two relaxed slabs, with the film still strained.", "shortest_distance_across_A": "The shortest distance between an atom of the substrate and one of the film.", "interface_dipole_eV": "How far joining raises the film's levels against the substrate's, from where a common vacuum level puts them."}, "search": ["the learned potential PET-MAD, with D3's dispersion, relaxed 32 placings of 2 pairs of endings, and has a work of separation of 2.17 J/m² for this one", "BeSiN₂ ends, before relaxing and in one cell of its face, in BeSiN₂, BeSiN₂ at 1.5 Å, BeSiN₂ at 2.9 Å", "ZnWO₄ ends, before relaxing and in one cell of its face, in O₂, Zn at 0.3 Å, W at 1.1 Å, O₂ at 1.6 Å"], "other_endings": ["in the same DFT with BeSiN₂ ending in another arrangement of the same planes, which ranks 0.12 J/m² behind: valence offset −1.12 eV, conduction offset −3.27 eV, dipole −0.68 eV and work of separation 2.01 J/m², with a bare ionisation energy of 7.73 eV for BeSiN₂ and O–Si nearest across (its joined cell's furthest atom, of O, moved 0.87 Å)"], "bonding": "shortest distance across 1.67 Å (O–Si, the film's atom first); contacts within 1.17 times their covalent radii and 0.7 Å of both atoms' shortest: O–Si 4.3 per nm² at 1.67 Å, O–Be 4.3 per nm² at 1.69 Å, Zn–N 4.3 per nm² at 2.04 Å, W–N 4.3 per nm² at 2.26 Å", "structure": {"cell_A": [[4.672, 0.0, 0.0], [0.0, 4.969, 0.0], [0.0, 0.0, 51.2]], "symbols": "N Si Be N N Be Si N N Si Be N N Be Si N N Si Be N N Be Si N N Si Be N N Be Si N N Si Be N N Be Si N N Si Be N N Be Si N O O Zn W O O O O W Zn O O O O Zn W O O O O W Zn O O O O Zn W O O O O W Zn O O O O Zn W O O O O W Zn O O", "substrate_atoms": 48, "positions_from_the_learned_potential_A": [[0.58, 2.9, 6.57], [2.19, 3.06, 6.79], [4.58, 4.34, 6.79], [2.97, 4.52, 6.63], [2.92, 2.04, 7.95], [0.0, 2.04, 7.9], [2.34, 0.42, 7.98], [0.59, 0.37, 8.01], [2.92, 4.59, 9.42], [0.0, 4.54, 9.45], [2.33, 2.91, 9.48], [0.57, 2.9, 9.46], [0.56, 0.42, 10.85], [2.34, 0.41, 10.86], [0.0, 2.06, 10.86], [2.93, 2.09, 10.88], [0.59, 2.88, 12.28], [2.34, 2.91, 12.3], [0.0, 4.56, 12.3], [2.9, 4.55, 12.32], [2.9, 2.06, 13.72], [0.0, 2.07, 13.73], [2.34, 0.42, 13.73], [0.59, 0.39, 13.75], [2.93, 4.58, 15.15], [0.0, 4.55, 15.17], [2.34, 2.89, 15.17], [0.56, 2.91, 15.19], [0.56, 0.42, 16.58], [2.34, 0.41, 16.6], [0.0, 2.06, 16.6], [2.93, 2.09, 16.62], [0.59, 2.88, 18.01], [2.34, 2.91, 18.04], [0.0, 4.56, 18.02], [2.9, 4.55, 18.03], [2.9, 2.06, 19.45], [0.0, 2.08, 19.45], [2.34, 0.43, 19.44], [0.59, 0.4, 19.46], [2.93, 4.57, 20.84], [4.67, 4.55, 20.87], [2.34, 2.89, 20.96], [0.57, 2.93, 20.9], [0.61, 0.46, 22.23], [2.33, 0.43, 22.25], [4.64, 2.05, 22.24], [2.92, 2.04, 22.42], [1.15, 4.52, 44.63], [3.42, 1.35, 44.63], [4.62, 2.93, 44.1], [2.28, 0.45, 43.6], [1.25, 1.97, 43.08], [3.32, 3.9, 43.08], [3.3, 1.4, 41.9], [1.28, 4.48, 41.9], [2.29, 2.94, 41.44], [4.63, 0.46, 40.7], [3.49, 3.68, 40.35], [1.09, 2.2, 40.35], [1.09, 4.7, 38.99], [3.49, 1.18, 38.99], [4.62, 2.94, 38.68], [2.29, 0.46, 37.88], [1.27, 2.02, 37.45], [3.3, 3.87, 37.45], [3.3, 1.38, 36.25], [1.27, 4.5, 36.25], [2.29, 2.94, 35.82], [4.62, 0.46, 35.03], [3.49, 3.66, 34.71], [1.09, 2.22, 34.71], [1.09, 4.7, 33.34], [3.49, 1.18, 33.34], [4.62, 2.94, 33.02], [2.29, 0.46, 32.23], [1.27, 2.02, 31.8], [3.3, 3.87, 31.8], [3.3, 1.38, 30.6], [1.27, 4.5, 30.6], [2.29, 2.94, 30.17], [4.62, 0.46, 29.38], [3.49, 3.66, 29.06], [1.09, 2.22, 29.06], [1.13, 4.69, 27.79], [3.54, 1.17, 27.65], [4.6, 2.95, 27.37], [2.24, 0.47, 26.62], [1.28, 2.02, 26.15], [3.33, 3.88, 26.05], [3.3, 1.46, 24.98], [1.23, 4.47, 25.2], [2.32, 2.95, 24.42], [4.58, 0.19, 24.11], [2.94, 4.35, 23.44], [0.64, 2.66, 23.64]], "relaxed_positions_A": [[0.58, 2.9, 6.57], [2.19, 3.06, 6.79], [4.58, 4.34, 6.79], [2.97, 4.52, 6.63], [2.92, 2.04, 7.95], [0.0, 2.04, 7.9], [2.34, 0.42, 7.98], [0.59, 0.37, 8.01], [2.92, 4.59, 9.42], [0.0, 4.54, 9.45], [2.33, 2.91, 9.48], [0.57, 2.9, 9.46], [0.56, 0.42, 10.85], [2.34, 0.41, 10.86], [0.0, 2.06, 10.86], [2.93, 2.09, 10.88], [0.59, 2.88, 12.28], [2.34, 2.91, 12.3], [0.0, 4.56, 12.3], [2.9, 4.55, 12.32], [2.9, 2.06, 13.72], [0.0, 2.07, 13.73], [2.34, 0.42, 13.73], [0.59, 0.39, 13.75], [2.93, 4.58, 15.15], [0.0, 4.55, 15.17], [2.34, 2.89, 15.17], [0.56, 2.91, 15.19], [0.56, 0.42, 16.58], [2.34, 0.41, 16.6], [0.0, 2.06, 16.6], [2.93, 2.09, 16.62], [0.59, 2.88, 18.02], [2.34, 2.91, 18.04], [0.0, 4.56, 18.03], [2.9, 4.55, 18.04], [2.9, 2.07, 19.46], [0.0, 2.07, 19.46], [2.34, 0.43, 19.45], [0.59, 0.4, 19.47], [2.93, 4.57, 20.86], [4.67, 4.56, 20.89], [2.34, 2.89, 20.98], [0.57, 2.93, 20.92], [0.61, 0.46, 22.25], [2.33, 0.43, 22.27], [4.65, 2.05, 22.27], [2.93, 2.05, 22.45], [1.14, 4.49, 44.66], [3.41, 1.32, 44.66], [4.61, 2.9, 44.13], [2.27, 0.42, 43.62], [1.25, 1.94, 43.11], [3.31, 3.87, 43.11], [3.29, 1.37, 41.92], [1.27, 4.46, 41.93], [2.28, 2.91, 41.47], [4.62, 0.43, 40.72], [3.48, 3.65, 40.37], [1.08, 2.17, 40.37], [1.08, 4.67, 39.02], [3.48, 1.15, 39.02], [4.62, 2.91, 38.7], [2.28, 0.43, 37.91], [1.27, 1.99, 37.48], [3.3, 3.84, 37.48], [3.3, 1.35, 36.28], [1.27, 4.47, 36.28], [2.28, 2.91, 35.85], [4.62, 0.43, 35.05], [3.49, 3.63, 34.74], [1.08, 2.19, 34.73], [1.08, 4.67, 33.37], [3.48, 1.15, 33.37], [4.62, 2.91, 33.05], [2.28, 0.43, 32.26], [1.27, 1.99, 31.82], [3.3, 3.84, 31.83], [3.3, 1.35, 30.63], [1.27, 4.47, 30.63], [2.28, 2.91, 30.2], [4.62, 0.43, 29.4], [3.49, 3.63, 29.08], [1.08, 2.19, 29.08], [1.12, 4.65, 27.82], [3.52, 1.15, 27.69], [4.58, 2.92, 27.37], [2.22, 0.44, 26.65], [1.27, 1.99, 26.17], [3.32, 3.86, 26.05], [3.3, 1.46, 25.01], [1.23, 4.46, 25.22], [2.34, 2.95, 24.43], [4.58, 0.2, 24.14], [2.95, 4.36, 23.46], [0.64, 2.65, 23.68]], "largest_force_eV_per_A": 0.073}, "run_times": ["structure search with the learned potential PET-MAD and D3 (96 atoms): 296 s on 16 vCPUs (AMD EPYC).", "r²SCAN+rVV10 potentials and edges of a bulk crystal in our DFT code, 2 runs (12 to 16 atoms): 6 to 11 s each on 16 vCPUs (AMD EPYC, Intel Xeon).", "HSE06 band edges of a bulk crystal in our DFT code, 2 runs (12 to 16 atoms): 7 to 9 s each on 16 vCPUs (AMD EPYC).", "r²SCAN+rVV10 relaxation of a slab in our DFT code, 5 runs (48 to 96 atoms): 37 to 313 s each on 16 vCPUs (AMD EPYC, Intel Xeon).", "r²SCAN+rVV10 single point of a slab in our DFT code, 5 runs (48 to 96 atoms): 19 to 70 s each on 16 vCPUs (AMD EPYC, Intel Xeon)."]}